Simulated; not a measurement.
{"formula": "Rb3TiF8", "space_group": "Cmcm", "property": "Bader charges", "method": {"name": "r²SCAN, with Bader's analysis of the density", "program": "our DFT code", "known_error": "In our tests on over 100 crystals, our DFT code's and VASP's mean charges of an element differed by 0.01 e in the median, and by about 0.3 e at most, in perchlorates, where our DFT code's match a calculation with all the electrons."}, "notes": ["Sites are numbered by element in the order of the structure's list, and are given only where an element's atoms differ by 0.05 e or more.", "A Bader charge is not an oxidation state: in a salt it's usually smaller, and in an alloy it also counts how the atoms share the space.", "Our own script averages the atoms' charges, and gives any maximum of the density on a bond between two like atoms of a non-metal or metalloid to those atoms.", "The remaining notes are on the crystal's structure and ground state.", "Where the moments lie on non-metals, the gap in r²SCAN can be far narrower than a hybrid functional's.", "r²SCAN can choose the wrong magnetic order, or give one to a crystal that really has none."], "caution": "The crystal's structure or ground state is in some doubt; see the notes after the results.", "structure": {"cell": {"a": 8.239, "b": 16.106, "c": 6.836}, "sites": [["Rb", "4c", 0, 0.1931, 0.25], ["Rb", "8g", 0.2507, 0.4223, 0.25], ["Ti", "4c", 0, 0.6677, 0.25], ["F", "8f", 0, 0.0595, 0.4841], ["F", "8f", 0, 0.3377, 0.0253], ["F", "8g", 0.1583, 0.7512, 0.25], ["F", "8g", 0.1641, 0.5873, 0.25]], "relaxed_in": "r²SCAN", "starting_structure": "a guess, made by putting other elements into another crystal's structure, and relaxing or resizing it with learned potentials"}, "values": {"mean_charges_e": {"Rb": 0.93, "Ti": 2.54, "F": -0.67}, "charges_of_unlike_sites_e": {"F1": -0.46, "F2": -0.74, "F3": -0.73, "F4": -0.73}, "mean_basin_volumes_Å3": {"Rb": 26.7, "Ti": 6.5, "F": 16.9}}, "ground_state": {"method": "r²SCAN", "program": "our DFT code", "energy_above_hull_meV_per_atom": 33, "magnetic_order": "ferromagnetic", "kind_of_order_is_decided_in_this_method": false}, "notes_on_the_results": {"notes": ["The basins leave out 2% of the cell, where the density is under 0.001 electrons per bohr³.", "The remaining notes are on the crystal's structure and ground state.", "The magnetic order is undecided, since the lowest states are too close to rank with confidence.", "The gap depends on the order: in r²SCAN and on the same k-points, another state, with opposed spins and no net moment, has a gap that is 0.11 eV wider."]}, "run_times": {"this_property": ["Our DFT code, r²SCAN single point with Bader charges (24 atoms, 90 k-points, spin-polarised): 49 s on 16 vCPUs (Intel Xeon)."]}}